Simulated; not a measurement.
{"formula": "Ti8CoAg3", "space_group": "P4/mmm", "property": "plasma frequency and Fermi velocity", "method": {"name": "r²SCAN", "program": "The DFT code and BoltzTraP2 26.3.1", "known_error": "In our tests on 28 metals, its plasma frequencies missed the measured ones by 13% in the median and were mostly too high, most of all in the magnets Fe and FeSn, at 1.7 and 2.6 times the measured."}, "notes": ["BoltzTraP2 interpolated the bands from 288 irreducible k-points. The sums over the Fermi surface are at 300 K, without spin–orbit coupling. The plasma frequency is Drude's, unscreened. All electrons are taken to have one mean free path λ, which isn't calculated. Correlations that make electrons heavier are left out.", "These are the figures of the magnetic order that is given, and can change much with that order.", "The remaining notes are on the crystal's structure and ground state.", "r²SCAN can give a metal moments that are too large, or that the real one lacks, and can choose the wrong order."], "caution": "The crystal's structure or ground state is in some doubt; see the notes after the results.", "values": {"plasma_frequency_eV": 3.09, "rms_fermi_velocity_1e5_m_per_s": 3.36, "resistivity_times_mean_free_path_1e-16_ohm_m2": 18.8, "lowest_plasma_frequency_eV": 2.39, "highest_plasma_frequency_eV": 3.39, "resistivity_times_mean_free_path_along_best_axis_1e-16_ohm_m2": 15.8, "resistivity_times_mean_free_path_along_worst_axis_1e-16_ohm_m2": 30.2, "spin_polarisation_of_current_percent": 11}, "structure": {"cell": {"a": 2.952, "c": 22.621}, "sites": [["Ti", "2g", 0, 0, 0.1493], ["Ti", "2g", 0, 0, 0.3285], ["Ti", "2h", 0.5, 0.5, 0.0669], ["Ti", "2h", 0.5, 0.5, 0.4103], ["Co", "1a", 0, 0, 0], ["Ag", "1b", 0, 0, 0.5], ["Ag", "2h", 0.5, 0.5, 0.2389]], "relaxed_in": "r²SCAN", "starting_structure": "a guess, made by putting other elements into another crystal's structure, and relaxing or resizing it with learned potentials"}, "ground_state": {"method": "r²SCAN", "program": "dft", "energy_above_hull_meV_per_atom": 0, "magnetic_order": "ferromagnetic", "kind_of_order_is_decided_in_this_method": false}, "notes_on_the_results": {"notes": ["The plasma frequency is 3.39 eV in the ab plane and 2.39 along c, with a root mean square of 3.09.", "The resistivity times λ is 15.8 × 10⁻¹⁶ Ω m² in the ab plane and 30.2 along c, with a harmonic mean of 18.8.", "The mean plasma frequency is 2.31 eV for the majority spin and 2.06 eV for the minority spin, which add in squares. In these sums the two spins have 0.27 and 0.26 states per eV and atom, with root-mean-square velocities of 3.52 and 3.19 × 10⁵ m/s. With one relaxation time, the current's spin polarisation is 11%, in favour of the majority spin.", "The remaining notes are on the crystal's structure and ground state.", "The magnetic order is undecided, since the lowest states are too close to rank with confidence."]}, "run_times": {"this_property": ["r²SCAN single point with band energies, 5 runs (12 atoms, 576 k-points, spin-polarised): from 22 s (bands at 63 k-points) to 55 s (bands at 320 k-points) on 16 vCPUs (AMD EPYC), summing to 3.4 min.", "BoltzTraP2, band interpolation and Boltzmann transport, 3 runs (12 atoms): from 4 s (17 bands, 288 irreducible k-points) to 5 s (18 bands, 120 irreducible k-points) on 4 vCPUs (AMD EPYC), summing to 14 s.", "Together these used 56 vCPU-minutes."]}}